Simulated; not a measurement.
{"formula": "BaBi6O4(AsO4)4", "space_group": "P-1", "property": "band gap", "method": {"name": "HSE06, without phonons or spin–orbit coupling, but for the values that name the coupling", "program": "dft", "known_error": "In our tests on 56 compounds of Tl, Pb or Bi, HSE06 without spin–orbit coupling missed the measured gap by 0.5 eV on average, and was usually too wide."}, "notes": ["HSE06's band edges were sought on its k-mesh, at points where the ground state's bands lie at or near their edges, and where its own levels pointed to a narrower gap. So a place that symmetry doesn't fix is usually taken from those bands, and is only rough.", "The change that spin–orbit coupling makes to the gap is from HSE06 made self-consistent with it.", "HSE06's band edges weren't searched for again with the coupling, so its gap with that may really be narrower.", "In our tests on 16 gaps under 4 eV, HSE06 with the coupling was 0.2 eV narrower than measured on average, and it can be 1 eV narrower in an ionic crystal.", "Coordinates of k are in the reciprocal axes of the conventional cell."], "caution": "The crystal's structure or ground state is in some doubt; see the notes after the results.", "values": {"band_gap_eV": 4.69, "gap_type": "indirect, but nearly direct", "valence_top_at": "near k = (0.58, −0.33, 0.36)", "conduction_bottom_at": "near k = (0.42, 0.06, −0.11)", "least_direct_gap_eV": 4.71, "least_direct_gap_at": "near k = (0.43, 0.13, −0.16)", "band_gap_with_spin_orbit_eV": 4.16, "least_direct_gap_with_spin_orbit_eV": 4.19}, "structure": {"cell": {"a": 7.19, "b": 7.91, "c": 9.37, "alpha": 107.18, "beta": 93.46, "gamma": 111.48}, "sites": [["Ba", "1a", 0, 0, 0], ["Bi", "2i", 0.2032, 0.708, 0.6699], ["Bi", "2i", 0.3324, 0.1178, 0.5131], ["Bi", "2i", 0.4393, 0.7959, 0.0802], ["As", "2i", 0.0453, 0.2752, 0.7547], ["As", "2i", 0.3554, 0.4075, 0.2647], ["O", "2i", 0.0583, 0.7961, 0.4318], ["O", "2i", 0.1273, 0.2669, 0.2885], ["O", "2i", 0.135, 0.8212, 0.1513], ["O", "2i", 0.157, 0.5188, 0.8312], ["O", "2i", 0.2149, 0.1702, 0.7555], ["O", "2i", 0.3348, 0.9061, 0.8969], ["O", "2i", 0.3606, 0.3246, 0.0773], ["O", "2i", 0.3849, 0.6408, 0.3164], ["O", "2i", 0.4455, 0.9693, 0.6326], ["O", "2i", 0.4608, 0.6149, 0.6299]], "relaxed_in": "r²SCAN", "starting_structure": "a guess, made by putting other elements into another crystal's structure, and relaxing or resizing it with learned potentials"}, "ground_state": {"method": "r²SCAN", "program": "dft", "energy_above_hull_meV_per_atom": 0, "band_gap_eV": 3.88, "band_gap_with_spin_orbit_eV": 3.38, "magnetic_order": "none"}, "notes_on_the_results": {"notes": ["At their nearest, the two edges' k-points lie 0.25 Å⁻¹ apart.", "The remaining notes are on the crystal's structure and ground state.", "The ground state's band edges weren't searched for again with spin–orbit coupling, so its gap with that may be too wide."]}, "run_times": {"this_property": ["HSE06 single point with band energies, 2 runs (31 atoms): 37 s (12 k-points, bands at 3 k-points) and 54 s (18 k-points, bands at 9 k-points) on 16 vCPUs (AMD EPYC).", "HSE06+SOC single point with band energies (31 atoms, 12 k-points, bands at 3 k-points): 2.6 min on 32 vCPUs (AMD EPYC).", "Together these used 1.8 vCPU-hours."]}}